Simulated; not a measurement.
{"formula": "La2SiC", "space_group": "P1", "property": "Bader charges", "method": {"name": "r²SCAN, with Bader's analysis of the density", "program": "our DFT code", "known_error": "In our tests on over 100 crystals, our DFT code's and VASP's mean charges of an element differed by 0.01 e in the median, and by about 0.3 e at most, in perchlorates, where our DFT code's match a calculation with all the electrons."}, "notes": ["Sites are numbered by element in the order of the structure's list, and are given only where an element's atoms differ by 0.05 e or more.", "A Bader charge is not an oxidation state: in a salt it's usually smaller, and in an alloy it also counts how the atoms share the space.", "Our own script averages the atoms' charges, and gives any maximum of the density on a bond between two like atoms of a non-metal or metalloid to those atoms.", "Electrons between the atoms, as in an electride, count as an atom's unless the density has a maximum there."], "caution": "The crystal's structure or ground state is in some doubt; see the notes after the results.", "values": {"mean_charges_e": {"La": 1.42, "Si": -1.8, "C": -1.04}, "charges_of_unlike_sites_e": {"La1": 1.4, "La2": 1.53, "La3": 1.44, "La4": 1.41, "La5": 1.42, "La6": 1.32, "La7": 1.43, "La8": 1.42, "La9": 1.38, "La10": 1.41, "La11": 1.42, "La12": 1.32, "La13": 1.39, "La14": 1.48, "La15": 1.41, "La16": 1.45, "Si1": -1.83, "Si2": -1.78, "Si3": -1.74, "Si4": -1.81, "Si5": -1.79, "Si6": -1.77, "Si7": -1.83, "Si8": -1.82, "C1": -1.11, "C2": -1.06, "C3": -1.04, "C4": -0.97, "C5": -1.01, "C6": -0.99, "C7": -1.05, "C8": -1.07}, "mean_basin_volumes_Å3": {"La": 23.7, "Si": 33.7, "C": 15.1}}, "structure": {"cell": {"a": 9.12, "b": 9.127, "c": 9.253, "alpha": 90.47, "beta": 90.35, "gamma": 90.1}, "sites": [["La", "1a", 0, 0, 0], ["La", "1a", 0.013, 0.4146, 0.8871], ["La", "1a", 0.1205, 0.0306, 0.3666], ["La", "1a", 0.1382, 0.3932, 0.4891], ["La", "1a", 0.2554, 0.7615, 0.7617], ["La", "1a", 0.2599, 0.6599, 0.1295], ["La", "1a", 0.3616, 0.2946, 0.13], ["La", "1a", 0.3891, 0.1668, 0.761], ["La", "1a", 0.5054, 0.5321, 0.5095], ["La", "1a", 0.5275, 0.9012, 0.3719], ["La", "1a", 0.6275, 0.5388, 0.8807], ["La", "1a", 0.6329, 0.9074, 1.0034], ["La", "1a", 0.7598, 0.1457, 0.623], ["La", "1a", 0.7759, 0.2711, 0.2554], ["La", "1a", 0.8961, 0.7763, 0.646], ["La", "1a", 0.8964, 0.6625, 0.2308], ["Si", "1a", 0.0781, 0.0884, 0.6959], ["Si", "1a", 0.1937, 0.7149, 0.4393], ["Si", "1a", 0.3232, 0.9733, 0.0674], ["Si", "1a", 0.4518, 0.2129, 0.4375], ["Si", "1a", 0.5709, 0.8414, 0.6918], ["Si", "1a", 0.5749, 0.596, 0.1984], ["Si", "1a", 0.6996, 0.2249, 0.9408], ["Si", "1a", 0.8286, 0.4675, 0.5647], ["C", "1a", 0.0226, 0.7124, 0.9251], ["C", "1a", 0.0523, 0.4094, 0.1774], ["C", "1a", 0.0725, 0.2722, 0.2194], ["C", "1a", 0.3273, 0.4694, 0.7452], ["C", "1a", 0.3188, 0.451, 0.8852], ["C", "1a", 0.8159, 0.9814, 0.3806], ["C", "1a", 0.8338, 0.9591, 0.2407], ["C", "1a", 0.878, 0.6874, 0.936]], "relaxed_in": "r²SCAN", "starting_structure": "a guess, made by putting other elements into another crystal's structure, and relaxing or resizing it with learned potentials"}, "ground_state": {"method": "r²SCAN", "program": "our DFT code", "energy_above_hull_meV_per_atom": 23, "magnetic_order": "none"}, "notes_on_the_results": {"notes": ["The remaining notes are on the crystal's structure and ground state.", "The crystal's relaxation moved far from the starting structure."]}, "run_times": {"this_property": ["Our DFT code, r²SCAN single point with Bader charges (32 atoms, 128 k-points): 2.6 min on 16 vCPUs (Intel Xeon)."]}}